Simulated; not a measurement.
{"property": "nucleation of a metal on a surface: a small cluster, flat against heaped", "metal": "Nb", "atoms": 4, "substrate": "bare GaAs(110)", "series": ["Nb clusters on bare GaAs(110), by the number of atoms", "Clusters of 4 atoms on bare GaAs(110), by the metal", "Clusters of 4 Nb atoms, by the substrate"], "slab": "The slab was cut from the bulk crystal, with 5 atomic layers and a bare, relaxed back. The lowest 2 are held. Its cell has 60 atoms.", "method": "Plane-wave PAW DFT, with a dipole correction, a 2×2 k-mesh shifted off Γ and 0.03 eV of Gaussian smearing, from which the energies are extrapolated to none. r²SCAN+rVV10 (cutoff 450 eV) chose the structures. PBEsol (420 eV) and rev-vdW-DF2 (420 eV) relaxed those again wherever they give a value, with no wider search. All are on r²SCAN+rVV10's lattice. HSE06+D3(BJ) (420 eV) gives single points on r²SCAN+rVV10's structures. In the DFT code each final energy had a search for lower electronic states with collinear spins, which doesn't try every magnetic order. There is no spin–orbit, zero-point or thermal term, and no vibrations were calculated. The free atom is in each method's lowest state, which needn't be the real atom's.", "search": "The learned potentials PET-MAD-S v1.6.0 and PET-OMat-S v1.0.0 (with D3) and a third one relaxed 522 random, grown and altered starts, some of them as deep as the lone adatom, and any that split or came within 4.3 Å of its periodic image was dropped. r²SCAN+rVV10 at 450 eV on a 1×1 k-mesh shifted off Γ began to relax 35 of their low structures, and went on with 8, of which 4 had the full settings. A potential also chose some of the relaxations' steps, but every structure here ends on DFT's own forces (at most 0.06 eV/Å, or 0.08 in the other relaxed methods). In PBEsol and rev-vdW-DF2 the lone adatom is a lower one, at another site or spin than the one that is printed, from a separate search for its diffusion in the same cell. The clusters had no such search, so that is left out of the agreement on the binding's sign.", "definitions": "A cluster is heaped if an atom sits on top of others, or stands over 1.2 Å above one and clearly further from the slab, so an upright one counts. Any other is called flat, and can be tilted, puckered or even three-dimensional. Either may be a saddle. One under which a bond of the slab has parted counts apart, as reacted. Reactions, alloying and defects weren't searched for. But for their difference, the energies are of the lower of flat and heaped, and a positive binding is a gain.", "known_errors": "This method missed our own marks against measurements. In r²SCAN+rVV10, dimers' binding on metals had a median error of 47% (0.09 eV; always guessing the measured median gives 34%), too strong in 6 of 14, with the right sign in 10 of 11 changes over 0.1 eV. Lone atoms' binding, nearly all on metals, had a median error of 26% (0.53 eV; always guessing the measured median gives 15%), too strong in 21 of 26, with the right sign in 48 of 62 changes over 0.1 eV. Whether the flat cluster of six is the lower gave the observed wetting in 50 of 59 pairs, and wrongly said 'wets' in 9 and 'does not wet' in 0, while guessing that metals alone are wetted gets 50. No nitride, silica or passivated face was among these. A search of twice the effort from another seed, on 25 random pairs of this sort, ended over 0.1 eV lower for 8 of 129 structures and as much higher for 1 (by at most 1.2 eV, or 11% of that one's binding against free atoms). It found 6 forms that the first hadn't, and missed 3. With a denser mesh (and a metal one layer thicker) or a wider sheet, the binding per atom of 12 clusters of four against free atoms moved by at most 0.09 eV (2%). Heaped less flat moved by at most 0.11 eV (10% of its mean size), but for one case whose new search missed the lowest heap, by 2.0 eV.", "doubts": ["Some of these results are doubtful; see the notes after them."], "note": "Its flat form's atoms differ in height by 1.7 Å, so that form isn't a level layer.", "energies_eV": {"heaped less flat, for the whole cluster (positive if flat is lower)": {"r²SCAN+rVV10": 0.33, "PBEsol": 0.8, "HSE06+D3(BJ)": 0.59}, "binding per atom, against lone adatoms": {"r²SCAN+rVV10": 0.85, "PBEsol": 1.05, "rev-vdW-DF2": 0.87, "HSE06+D3(BJ)": 0.82}, "binding of the last atom, against a lone adatom": {"r²SCAN+rVV10": -0.17, "PBEsol": 0.22}, "energy per atom over the bulk metal": {"r²SCAN+rVV10": 1.64, "PBEsol": 1.48, "rev-vdW-DF2": 1.53}, "binding per atom, against free atoms": {"r²SCAN+rVV10": 5.12, "PBEsol": 6.22, "rev-vdW-DF2": 5.82, "HSE06+D3(BJ)": 5.25}, "binding against two clusters, of 2 and 2 atoms": {"r²SCAN+rVV10": 1.41, "PBEsol": 1.62, "rev-vdW-DF2": 1.35, "HSE06+D3(BJ)": 1.53}}, "agreement_on_the_sign": {"heaped less flat, for the whole cluster (positive if flat is lower)": "all 3 methods agree", "binding per atom, against lone adatoms": "all 2 methods agree"}, "changes_of_form": ["In rev-vdW-DF2 the heaped cluster reacted with the surface."], "reacted_over_the_lowest_intact_in_r²SCAN+rVV10_eV": -2.38, "structures_in_r²SCAN+rVV10": {"surface_cell_ang": [[11.98, 0.0], [0.0, 11.3]], "flat": {"shape": "three-dimensional", "raised_atoms": 0, "distances_between_neighbours_ang": [2.56, 2.56, 2.65, 2.66, 2.73, 2.97], "each_atom's_nearest_in_the_slab_ang": ["As 2.90, As 2.90", "As 2.69, Ga 2.75, As 2.78, As 2.84, Ga 2.85, Ga 2.88", "As 2.69, Ga 2.76, As 2.78, As 2.84, Ga 2.85, Ga 2.88", "As 2.62, As 2.62, Ga 2.76"], "heights_over_the_clean_slab's_highest_atom_but_H_ang": [1.4, -0.34, -0.34, 1.21], "largest_move_of_a_slab_atom_but_H_ang": 1.07, "bader_charge_e": 2.55, "atoms'_Hirshfeld_moments_muB": [0.2, 0.0, 0.0, -0.1], "moment_of_the_cell_muB": 0.0, "highest_filled_and_lowest_empty_level_on_the_mesh_from_the_vacuum_eV": [-4.0, -3.55], "binding_within_the_cluster_lifted_off_and_frozen_eV": 11.12, "binding_of_that_frozen_cluster_to_the_slab_eV": 9.35, "distance_to_its_periodic_image_ang": 8.6, "atoms_from_its_middle_ang": ["Nb 0.00 -1.26 0.92", "Nb 1.48 -0.10 -0.82", "Nb -1.48 -0.10 -0.82", "Nb 0.00 1.47 0.72"], "nearest_slab_atoms_ang": ["As 2.16 2.54 -0.30", "As -2.16 2.54 -0.30", "As 0.00 -0.63 -3.00", "Ga 4.04 0.82 -0.36", "Ga 0.00 2.08 -1.96", "Ga -4.04 0.82 -0.36", "As 1.92 -2.89 -0.52", "As -1.92 -2.89 -0.52", "Ga -2.12 -1.96 -2.89", "Ga 2.12 -1.96 -2.89", "As 3.96 -0.35 -2.68", "As -3.96 -0.35 -2.68"]}, "heaped": {"shape": "three-dimensional", "raised_atoms": 1, "distances_between_neighbours_ang": [2.46, 2.64, 2.64, 2.91, 2.91, 3.22], "each_atom's_nearest_in_the_slab_ang": ["As 2.65, As 2.66, Ga 2.71, Ga 2.76, Ga 2.83", "Ga 2.67", "As 2.65, As 2.66, Ga 2.71, Ga 2.76, Ga 2.82", "As 2.59, As 2.59, Ga 2.71"], "heights_over_the_clean_slab's_highest_atom_but_H_ang": [-0.17, 1.9, -0.17, 1.19], "largest_move_of_a_slab_atom_but_H_ang": 1.08, "bader_charge_e": 2.5, "atoms'_Hirshfeld_moments_muB": [0.0, 0.4, 0.0, 1.2], "moment_of_the_cell_muB": 2.0, "highest_filled_and_lowest_empty_level_on_the_mesh_from_the_vacuum_eV": [-4.43, -3.94], "binding_within_the_cluster_lifted_off_and_frozen_eV": 10.18, "binding_of_that_frozen_cluster_to_the_slab_eV": 9.97, "distance_to_its_periodic_image_ang": 8.8, "atoms_from_its_middle_ang": ["Nb -1.61 0.42 -0.86", "Nb 0.00 0.76 1.21", "Nb 1.61 0.42 -0.86", "Nb 0.00 -1.59 0.50"], "nearest_slab_atoms_ang": ["As -2.06 -2.20 -0.95", "As 2.06 -2.19 -0.95", "As 0.00 0.51 -2.97", "Ga 0.00 2.73 -0.59", "Ga 0.00 -4.10 -0.51", "Ga 4.02 1.60 -0.52", "Ga -4.03 1.60 -0.52", "Ga 2.09 -1.01 -3.17", "Ga -2.09 -1.01 -3.17", "As -2.21 3.45 -0.70", "As 2.22 3.45 -0.71", "As 3.99 0.49 -2.89", "As -3.99 0.49 -2.90"]}, "reacted": {"shape": "three-dimensional", "distances_between_neighbours_ang": [2.53, 2.69, 2.69, 2.89, 2.89, 3.34], "each_atom's_nearest_in_the_slab_ang": ["As 2.65, As 2.71, Ga 2.75, Ga 2.75", "As 2.55, As 2.58, Ga 2.65, Ga 2.66, As 2.70, Ga 2.77", "As 2.57, As 2.57, As 2.63", "As 2.55, As 2.58, Ga 2.65, Ga 2.66, As 2.70, Ga 2.77"], "heights_over_the_clean_slab's_highest_atom_but_H_ang": [1.03, -0.24, -1.48, -0.24], "slab_bonds_parted": {"As–Ga": 4}, "largest_move_of_a_slab_atom_but_H_ang": 1.49, "bader_charge_e": 3.47, "atoms'_Hirshfeld_moments_muB": [0.0, 0.0, 0.0, 0.0], "moment_of_the_cell_muB": 0.0, "highest_filled_and_lowest_empty_level_on_the_mesh_from_the_vacuum_eV": [-4.48, -4.04], "distance_to_its_periodic_image_ang": 8.6, "atoms_from_its_middle_ang": ["Nb 0.00 0.76 1.26", "Nb -1.67 -0.92 -0.01", "Nb 0.00 1.09 -1.25", "Nb 1.67 -0.93 -0.01"], "nearest_slab_atoms_ang": ["As 0.00 -1.92 1.64", "As -2.39 0.54 -2.01", "As 2.39 0.54 -2.01", "As 0.00 3.22 0.28", "Ga 0.00 -2.08 -1.71", "Ga 1.90 -3.51 -0.61", "Ga -1.90 -3.51 -0.61", "As 3.88 -2.41 0.40", "As -3.89 -2.41 0.39", "Ga -2.45 1.70 0.41", "Ga 2.45 1.70 0.41", "Ga -4.16 -1.29 -1.86", "Ga 4.16 -1.30 -1.86", "As 0.00 3.07 -3.94", "Ga 0.00 4.43 -1.86"]}}, "states_in_HSE06+D3(BJ)": {"flat": {"moment_of_the_cell_muB": 0.0, "highest_filled_and_lowest_empty_level_on_the_mesh_from_the_vacuum_eV": [-3.98, -3.26]}, "heaped": {"moment_of_the_cell_muB": 2.0, "highest_filled_and_lowest_empty_level_on_the_mesh_from_the_vacuum_eV": [-4.56, -3.7]}, "clean slab": {"band_edges_from_the_vacuum_on_a_2x2_mesh_through_Gamma_eV": [-5.33, -4.0]}, "D3's_part_of_heaped_less_flat_which_can_jump_with_coordination_eV": 0.21}, "lone_adatom": {"binding_against_the_free_atom_eV": {"r²SCAN+rVV10": 4.27, "PBEsol": 5.17, "rev-vdW-DF2": 4.95, "HSE06+D3(BJ)": 4.43}, "in_r²SCAN+rVV10": {"each_atom's_nearest_in_the_slab_ang": ["Ga 2.56, As 2.69, Ga 2.72, As 2.77, As 2.79, Ga 2.83"], "heights_over_the_clean_slab's_highest_atom_but_H_ang": [-0.26], "largest_move_of_a_slab_atom_but_H_ang": 1.01, "bader_charge_e": 0.97, "atoms'_Hirshfeld_moments_muB": [2.0], "moment_of_the_cell_muB": 3.0, "highest_filled_and_lowest_empty_level_on_the_mesh_from_the_vacuum_eV": [-4.69, -3.88]}}, "free_atom's_unpaired_electrons": {"r²SCAN+rVV10": 5.0, "PBEsol": 5.0, "rev-vdW-DF2": 5.0, "HSE06+D3(BJ)": 5.0}, "bulk_metal_cohesive_energy_eV": {"r²SCAN+rVV10": 6.76, "PBEsol": 7.7, "rev-vdW-DF2": 7.34}, "clean_slab_in_r²SCAN+rVV10": {"band_edges_from_the_vacuum_on_a_2x2_mesh_through_Gamma_eV": [-5.17, -4.16]}, "other_runs": "Those of the lone adatom, the clean slab and the other references are in this pair's record of two atoms, and each smaller cluster's in its own.", "notes_on_the_results": {"doubts": ["An atom of the flat cluster of 3 lies 1.3 Å below the slab's highest atom but H, and so in the surface or a hollow of it.", "With 4 atoms a structure that is over 1 eV lower counts as reacted only because it stretches a bond by under 0.3 Å past our limit. So energies that use that size rest on that limit, and can jump between sizes or metals.", "The lone adatom is only metastable. A separate search found one that stretches or opens a bond of the surface, and is more strongly bound by 0.40 eV in PBEsol (7% of its binding) and 0.26 eV in rev-vdW-DF2 (5% of its binding).", "With 4 Nb a learned potential gave a lower structure that came too near its periodic image, such as an endless chain, so a larger cell may hold a lower and longer shape.", "With 2 and 4 Nb a reacted structure lies lower in r²SCAN+rVV10, so the intact ones that the energies use are only metastable.", "The program questioned the state or energy of the free atom in PBEsol (fractionally_occupied_shell) and the free atom in rev-vdW-DF2 (fractionally_occupied_shell)."]}, "run_times": ["relaxations with a learned potential, and not DFT, 5 runs (64 atoms): 1 to 17 s each on one shared H100.", "search for a cluster's structures on the learned potential PET-MAD-S v1.6.0 (64 atoms): 472 s on 8 vCPUs (AMD EPYC).", "search for a cluster's structures on the learned potential PET-OMat-S v1.0.0 (64 atoms): 311 s on 8 vCPUs (AMD EPYC).", "r²SCAN+rVV10 points of a first look at a cluster, in the DFT code, 10 runs (64 atoms): 15 to 24 s each on one H100.", "r²SCAN+rVV10 points of a first look at a cluster (first steps chosen on PET-MAD-S v1.6.0, corrected to them), in the DFT code, 13 runs (64 atoms): 23 to 36 s each on one H100.", "r²SCAN+rVV10 points of a first look at a cluster (first steps chosen on PET-OMat-S v1.0.0, corrected to them), in the DFT code, 11 runs (64 atoms): 20 to 35 s each on one H100.", "r²SCAN+rVV10 points that relax a cluster (first steps chosen on PET-MAD-S v1.6.0, corrected to them), in the DFT code, 4 runs (64 atoms): 25 to 89 s each on one H100.", "r²SCAN+rVV10 points that relax a cluster, in the DFT code, 2 runs (64 atoms): 16 to 19 s each on one H100.", "r²SCAN+rVV10 points that relax a cluster (first steps chosen on PET-OMat-S v1.0.0, corrected to them), in the DFT code, 2 runs (64 atoms): 20 to 30 s each on one H100.", "r²SCAN+rVV10 points that relax a cluster, with the search for lower states, in the DFT code (64 atoms): 33 s on one H100.", "r²SCAN+rVV10 points that relax a cluster, with the search for lower states (first steps chosen on PET-MAD-S v1.6.0, corrected to them), in the DFT code, 2 runs (64 atoms): 46 s each on one H100.", "r²SCAN+rVV10 points that relax a cluster, with the search for lower states (first steps chosen on PET-OMat-S v1.0.0, corrected to them), in the DFT code (64 atoms): 35 s on one H100.", "search for a cluster's structures at the lone adatom's depth, on the learned potential PET-MAD-S v1.6.0, 3 runs (64 atoms): 86 to 138 s each on 16 vCPUs (AMD EPYC, Intel Xeon).", "search for a cluster's structures at the lone adatom's depth, on the learned potential PET-OMat-S v1.0.0, 3 runs (64 atoms): 58 to 106 s each on 16 vCPUs (AMD EPYC, Intel Xeon).", "PBEsol points that relax a cluster, with the search for lower states, in the DFT code (64 atoms): 27 s on one H100.", "rev-vdW-DF2 points that relax a cluster, with the search for lower states, in the DFT code (64 atoms): 31 s on one H100.", "HSE06+D3(BJ) single point of a cluster on its slab, with the search for lower states, in the DFT code, 2 runs (64 atoms): 54 to 99 s each on one H100.", "r²SCAN+rVV10 single points of a cluster lifted off its slab, with the search for lower states, in the DFT code, 2 runs (4 atoms): 16 to 18 s each on one H100.", "PBEsol points that relax a cluster, with the search for lower states (first steps chosen on PET-OMat-S v1.0.0, corrected to them), in the DFT code (64 atoms): 73 s on one H100.", "rev-vdW-DF2 points that relax a cluster, with the search for lower states (first steps chosen on PET-OMat-S v1.0.0, corrected to them), in the DFT code (64 atoms): 34 s on one H100."]}